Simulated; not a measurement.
{"material": "Fd-3m C(110) on Fddd Sc₂S₃(001)", "family": "junctions of semiconductors and insulators", "design": {"substrate": "Sc2S3", "film": "C", "fit": 1}, "method": "One abrupt interface between two stoichiometric slabs in vacuum, at 0 K, with the film strained to the substrate. Indices are on the axes of each space group's standard setting. Each crystal was relaxed beforehand in r²SCAN+rVV10 in VASP. The learned potential PET-MAD ranked its faces and endings, and with D3 chose the arrangement, and but for magnetic metals and some other magnets set the film's thinning and inner displacements and each slab's far face, which DFT holds as they are. r²SCAN+rVV10 in our DFT code (PAW, 480 eV, dipole correction) relaxed up to 6 Å on each side of the interface, and the same atoms of each slab alone, for up to three pairs of endings. The values are those of the pair with the highest work of separation less the cost of its two cuts, which is the potential's less what the bare slabs gain in DFT. A bare slab of diamond, Si, Ge or SiC is then run again, as a single point, from alternating spins on its atoms that lack a fourth neighbour. If that lowers it by over 0.02 J/m², the joined cell is run from the same start. A cell that spin lowers by over 0.005 J/m², and leaves with a force of over 0.3 eV/Å, is relaxed again with it, and each cell's lowest state counts. That is done for the first pair of endings, and for any other that trails it by less than the first's bare slabs gain plus 0.15 J/m², and their ranking then counts each joined cell's gain too. Band edges are those of the unstrained bulk crystals in HSE06, plus any spin–orbit shift, lined up by the atoms' potentials in each slab's middle, and followed to the interface along any field there.", "check_against_measurements": {"summary": "The valence offsets were compared with published measurements on 103 pairs, whatever face was measured, and the conduction offsets on 40, many of them derived from measured gaps. They were 0.91 and 0.93 eV off (root mean square). Half of the valence offsets were within 0.38 eV, but 19 missed by over 1 eV, and the worst by 3.9 eV. Sorted afterwards, those with a face that is said to be made neutral by a partly filled plane, or with a warning of a field, did no better than predicting no change, and those with a gap of over 6 eV were about 1.2 eV off. The work and the dipole are unchecked. About a fifth of the library was added after this comparison: most of its magnets, ordered alloys and semimetals, every crystal of over 24 atoms, and those with Pr, Nd or a noble gas.", "properties": {"valence offset": {"bar": "missed, with a mean error in a change of 0.92 eV, against a bar of 0.35 and 1.76 for predicting no change", "least_change_taken_as_resolved": "0.95 eV"}, "conduction offset": {"bar": "missed, with a mean error in a change of 0.70 eV, against a bar of 0.35 and 1.42 for predicting no change", "least_change_taken_as_resolved": "0.95 eV"}}}, "known_limit": "Our DFT code often warns that a k-mesh, which is shifted off Γ, lacks the crystal's symmetry. For 107 bulk crystals with that warning, the HSE06 gaps were within 0.1 eV of VASP's. Its effect on the slabs is untested.", "warnings": ["Nothing tests how far the two crystals would react in time, or whether this interface could be grown. Other faces, endings or oxygen contents can give very different values."], "caution": "Some of these results are doubtful; see the notes after them.", "substrate": {"formula": "Sc2S3", "space_group": "Fddd", "lattice_lengths_A": [7.385, 10.382, 22.053], "face": "(001)", "cells_in_the_ending": 1, "outer_planes_before_relaxing": "ScS₂, Sc₂S₂ at 1.8 Å", "on_the_relaxed_bare_face": "each element's outermost atom lies at a depth of 0.0 Å for S and 0.3 Å for Sc", "hse06_gap_eV": 1.93, "r2scan_rvv10_gap_without_spin_orbit_coupling_eV": 1.31, "spin_orbit_coupling_included": false, "bare_ionisation_energy_eV": 6.01, "bare_electron_affinity_eV": 4.08}, "film": {"formula": "C", "space_group": "Fd-3m", "lattice_lengths_A": [3.559, 3.559, 3.559], "face": "(110)", "cells_in_the_ending": 1, "outer_planes_before_relaxing": "C₂, C₂ at 1.3 Å, C₂ at 2.5 Å", "note": "The lattice lengths are the unstrained crystal's, and the bare levels the strained film's.", "hse06_gap_eV": 5.3, "r2scan_rvv10_gap_without_spin_orbit_coupling_eV": 4.34, "spin_orbit_coupling_included": false, "bare_ionisation_energy_eV": 7.0, "bare_electron_affinity_eV": 1.69}, "fit": "4 cells of C(110) on 1 of Sc₂S₃(001), with [1-11] along [110], in 38.3 Å² and 136 atoms; the film is strained by +3.8% and +3.1% in the plane and −0.5% along its normal", "values": {"valence_offset_eV": -0.17, "conduction_offset_eV": 3.2, "work_of_separation_J_per_m2": 0.94, "shortest_distance_across_A": 1.92, "interface_dipole_eV": 0.81, "alignment": "straddling (type I), with the lower conduction edge in Sc₂S₃ and the higher valence edge in Sc₂S₃"}, "standard_errors": {}, "definitions": {"valence_offset_eV": "The film's valence edge less the substrate's.", "conduction_offset_eV": "The film's conduction edge less the substrate's.", "work_of_separation_J_per_m2": "The energy to part the interface into two relaxed slabs, with the film still strained.", "shortest_distance_across_A": "The shortest distance between an atom of the substrate and one of the film.", "interface_dipole_eV": "How far joining raises the film's levels against the substrate's, from where a common vacuum level puts them."}, "search": ["the learned potential PET-MAD, with D3's dispersion, relaxed 32 placings, and has a work of separation of 1.27 J/m² for this one", "Sc₂S₃ ends, before relaxing and in one cell of its face, in ScS₂, Sc₂S₂ at 1.8 Å", "C ends, before relaxing and in one cell of its face, in C₂, C₂ at 1.3 Å, C₂ at 2.5 Å", "the far face of C, away from the interface, is capped with hydrogen, which the count of atoms includes"], "other_endings": [], "bonding": "shortest distance across 1.92 Å (C–S, the film's atom first); contacts within 1.17 times their covalent radii and 0.7 Å of both atoms' shortest: C–S 5.2 per nm² at 1.92 Å, C–Sc 10.4 per nm² at 2.26–2.65 Å", "structure": {"cell_A": [[6.371, 0.0, 0.0], [2.09, 6.018, 0.0], [0.0, 0.0, 50.4]], "symbols": "Sc S S Sc S S Sc S S Sc Sc S S Sc S S Sc S S Sc Sc S S Sc S S Sc S S Sc Sc S S Sc S S Sc S S Sc C C C C C C C C C C C C C C C C C C C C C C H H C C C C C C C C C C C C C C C C C C C C C C H H C C C C C C C C C C C C C C C C C C C C C C H H C C C C C C C C C C C C C C C C C C C C C C H H", "substrate_atoms": 40, "positions_from_the_learned_potential_A": [[4.23, 3.01, 7.86], [6.2, 4.43, 7.59], [2.26, 1.59, 7.6], [7.41, 3.01, 9.33], [5.28, 1.5, 9.46], [3.17, 4.52, 9.46], [3.18, 0.0, 9.37], [2.13, 1.57, 11.2], [6.33, 4.45, 11.2], [4.23, 3.01, 11.31], [7.42, 3.01, 13.08], [3.16, 4.45, 13.13], [5.3, 1.57, 13.13], [6.37, 0.0, 14.87], [6.38, 4.47, 14.92], [2.08, 1.55, 14.92], [4.23, 3.01, 14.97], [5.36, 1.48, 16.71], [3.1, 4.54, 16.71], [7.42, 3.01, 16.77], [6.37, 0.0, 18.59], [2.05, 1.53, 18.65], [6.41, 4.49, 18.65], [3.19, 0.0, 20.38], [3.13, 4.56, 20.43], [5.33, 1.46, 20.43], [1.04, 3.01, 20.49], [6.34, 4.58, 22.22], [2.12, 1.44, 22.22], [6.37, 0.0, 22.28], [5.28, 6.0, 24.1], [5.28, 1.47, 24.18], [3.14, 4.59, 24.2], [4.16, 2.96, 25.86], [2.26, 1.34, 26.03], [6.38, 4.42, 25.77], [0.07, 0.09, 25.95], [3.09, 4.61, 27.78], [5.2, 1.61, 27.77], [5.6, 5.54, 27.82], [2.57, 5.33, 41.88], [1.03, 0.77, 41.88], [6.85, 1.55, 40.67], [5.26, 1.55, 40.67], [2.59, 5.31, 39.42], [1.02, 0.8, 39.42], [6.85, 1.55, 38.17], [5.26, 1.55, 38.17], [2.59, 5.31, 36.92], [1.02, 0.8, 36.92], [6.85, 1.55, 35.66], [5.26, 1.55, 35.66], [2.59, 5.31, 34.41], [1.02, 0.8, 34.41], [6.85, 1.55, 33.16], [5.26, 1.55, 33.16], [2.58, 5.31, 31.91], [1.02, 0.79, 31.92], [6.84, 1.56, 30.62], [5.27, 1.54, 30.64], [2.55, 5.34, 29.42], [1.08, 0.72, 29.57], [2.91, 4.86, 42.81], [0.7, 1.25, 42.81], [6.82, 3.83, 41.88], [7.38, 5.29, 41.88], [4.74, 0.05, 40.67], [3.15, 0.04, 40.67], [6.84, 3.8, 39.42], [7.36, 5.31, 39.42], [4.74, 0.04, 38.17], [3.14, 0.05, 38.17], [6.84, 3.8, 36.92], [7.36, 5.31, 36.92], [4.74, 0.04, 35.66], [3.14, 0.05, 35.66], [6.84, 3.8, 34.41], [7.36, 5.31, 34.41], [4.74, 0.04, 33.16], [3.14, 0.05, 33.16], [6.84, 3.81, 31.91], [7.36, 5.32, 31.92], [4.73, 0.06, 30.65], [3.16, 0.03, 30.66], [6.75, 3.93, 29.62], [7.35, 5.24, 29.46], [7.16, 3.35, 42.81], [7.04, 5.76, 42.81], [4.71, 2.32, 41.88], [5.26, 3.78, 41.88], [4.71, 4.56, 40.67], [3.12, 4.55, 40.67], [4.73, 2.3, 39.42], [5.25, 3.81, 39.42], [4.71, 4.56, 38.17], [3.12, 4.56, 38.17], [4.73, 2.3, 36.92], [5.25, 3.81, 36.92], [4.71, 4.56, 35.66], [3.12, 4.56, 35.66], [4.73, 2.3, 34.41], [5.25, 3.81, 34.41], [4.71, 4.56, 33.16], [3.12, 4.56, 33.16], [4.73, 2.3, 31.9], [5.24, 3.81, 31.92], [4.7, 4.57, 30.65], [3.13, 4.55, 30.65], [4.71, 2.35, 29.42], [5.32, 3.79, 29.46], [5.05, 1.85, 42.81], [4.93, 4.26, 42.81], [2.59, 0.82, 41.88], [3.15, 2.28, 41.88], [2.59, 3.06, 40.67], [7.38, 3.05, 40.67], [2.61, 0.8, 39.42], [3.13, 2.3, 39.42], [2.6, 3.05, 38.17], [7.37, 3.05, 38.17], [2.61, 0.8, 36.92], [3.13, 2.3, 36.92], [2.6, 3.05, 35.66], [7.37, 3.05, 35.66], [2.61, 0.8, 34.41], [3.13, 2.3, 34.41], [2.6, 3.05, 33.16], [7.37, 3.05, 33.16], [2.61, 0.8, 31.91], [3.14, 2.3, 31.92], [2.59, 3.07, 30.62], [7.4, 3.02, 30.62], [2.52, 0.92, 29.42], [3.18, 2.22, 29.57], [2.93, 0.34, 42.81], [2.81, 2.75, 42.81]], "relaxed_positions_A": [[4.23, 3.01, 7.86], [6.2, 4.43, 7.59], [2.26, 1.59, 7.6], [7.41, 3.01, 9.33], [5.28, 1.5, 9.46], [3.17, 4.52, 9.46], [3.18, 0.0, 9.37], [2.13, 1.57, 11.2], [6.33, 4.45, 11.2], [4.23, 3.01, 11.31], [7.42, 3.01, 13.08], [3.16, 4.45, 13.13], [5.3, 1.57, 13.13], [6.37, 0.0, 14.87], [6.38, 4.47, 14.92], [2.08, 1.55, 14.92], [4.23, 3.01, 14.97], [5.36, 1.48, 16.71], [3.1, 4.54, 16.71], [7.42, 3.01, 16.77], [6.37, 0.0, 18.59], [2.05, 1.53, 18.65], [6.41, 4.49, 18.65], [3.19, 0.0, 20.38], [3.13, 4.56, 20.43], [5.33, 1.46, 20.43], [1.04, 3.01, 20.49], [6.34, 4.58, 22.22], [2.12, 1.44, 22.22], [6.37, 0.0, 22.28], [5.28, 6.0, 24.13], [5.27, 1.47, 24.17], [3.14, 4.6, 24.2], [4.17, 2.96, 25.86], [2.24, 1.37, 26.01], [6.37, 4.43, 25.78], [0.09, 0.09, 25.96], [3.09, 4.62, 27.77], [5.19, 1.62, 27.76], [5.59, 5.55, 27.87], [2.56, 5.34, 41.91], [1.02, 0.78, 41.91], [6.84, 1.56, 40.7], [5.25, 1.55, 40.7], [2.57, 5.32, 39.45], [1.0, 0.81, 39.45], [6.84, 1.56, 38.2], [5.25, 1.56, 38.2], [2.57, 5.32, 36.95], [1.0, 0.81, 36.95], [6.84, 1.56, 35.69], [5.25, 1.56, 35.69], [2.57, 5.32, 34.44], [1.0, 0.81, 34.44], [6.84, 1.56, 33.19], [5.25, 1.56, 33.19], [2.57, 5.33, 31.93], [1.01, 0.81, 31.94], [6.84, 1.55, 30.66], [5.26, 1.55, 30.66], [2.54, 5.34, 29.46], [1.07, 0.73, 29.56], [2.9, 4.87, 42.84], [0.68, 1.26, 42.84], [6.81, 3.84, 41.91], [7.37, 5.3, 41.91], [4.72, 0.06, 40.7], [3.14, 0.05, 40.7], [6.83, 3.81, 39.45], [7.35, 5.32, 39.45], [4.73, 0.05, 38.2], [3.13, 0.05, 38.2], [6.83, 3.81, 36.95], [7.35, 5.32, 36.95], [4.73, 0.05, 35.69], [3.13, 0.05, 35.69], [6.83, 3.81, 34.44], [7.35, 5.32, 34.44], [4.73, 0.05, 33.19], [3.13, 0.05, 33.19], [6.82, 3.83, 31.94], [7.35, 5.32, 31.94], [4.71, 0.08, 30.68], [3.13, 0.06, 30.69], [6.74, 3.94, 29.64], [7.35, 5.24, 29.52], [7.15, 3.36, 42.84], [7.03, 5.77, 42.84], [4.7, 2.33, 41.91], [5.25, 3.79, 41.91], [4.7, 4.57, 40.7], [3.11, 4.56, 40.7], [4.71, 2.31, 39.45], [5.23, 3.82, 39.45], [4.7, 4.57, 38.2], [3.11, 4.57, 38.2], [4.71, 2.31, 36.95], [5.23, 3.82, 36.95], [4.7, 4.57, 35.69], [3.11, 4.57, 35.69], [4.71, 2.31, 34.44], [5.23, 3.82, 34.44], [4.7, 4.57, 33.19], [3.11, 4.57, 33.19], [4.71, 2.31, 31.93], [5.23, 3.82, 31.94], [4.69, 4.59, 30.68], [3.12, 4.56, 30.67], [4.71, 2.36, 29.46], [5.31, 3.8, 29.52], [5.04, 1.86, 42.84], [4.91, 4.27, 42.84], [2.58, 0.83, 41.91], [3.14, 2.29, 41.91], [2.58, 3.07, 40.7], [7.37, 3.06, 40.7], [2.6, 0.8, 39.45], [3.12, 2.31, 39.45], [2.59, 3.06, 38.2], [7.36, 3.06, 38.2], [2.6, 0.8, 36.95], [3.12, 2.31, 36.95], [2.59, 3.06, 35.69], [7.36, 3.06, 35.69], [2.6, 0.8, 34.44], [3.12, 2.31, 34.44], [2.59, 3.06, 33.19], [7.36, 3.06, 33.19], [2.6, 0.81, 31.94], [3.12, 2.31, 31.94], [2.6, 3.07, 30.66], [7.4, 3.01, 30.63], [2.56, 0.86, 29.44], [3.18, 2.23, 29.56], [2.92, 0.35, 42.84], [2.8, 2.76, 42.84]], "largest_force_eV_per_A": 0.182}, "spins_of_the_dangling_bonds": ["from a start with alternating spins, and in our DFT code's spheres, the 8 atoms with dangling bonds on C's joining face keep 0.24 to 0.25 µB, of both signs, when it's bare, and 0.00 to 0.31 µB, of both signs, in the joined cell", "spin on the dangling bonds of its joining face lowers C's bare slab by 0.19 J/m², once it's relaxed again", "starting the dangling bonds with spin lowers the joined cell by 0.17 J/m², once it's relaxed again"], "notes_on_the_results": {"warnings": ["Alone, the slab of C has states deep in its gap, as a face that isn't fully reconstructed does. Its bare levels, the dipole and the work may therefore be far from a real surface's, and so may the line-up where the crystals hardly bond.", "The joined cell has next to no gap in r²SCAN, so the offsets depend on how the states there are filled.", "The dangling bonds' spins were started only in the collinear ways that the method names, on structures that were found without them. r²SCAN often favours magnetism too much, and the real face may have none."]}, "run_times": ["structure search with the learned potential PET-MAD and D3 (136 atoms): 618 s on 16 vCPUs (AMD EPYC).", "r²SCAN+rVV10 potentials and edges of a bulk crystal in our DFT code, 2 runs (2 to 20 atoms): 6 to 7 s each on 16 vCPUs (AMD EPYC).", "HSE06 band edges of a bulk crystal in our DFT code (20 atoms): 10 s on 60 vCPUs (AMD EPYC).", "HSE06 band edges of a bulk crystal in our DFT code (2 atoms): 4 s on 16 vCPUs (AMD EPYC).", "r²SCAN+rVV10 relaxation of a slab in our DFT code, 3 runs (40 to 136 atoms): 22 to 1,679 s each on 16 vCPUs (AMD EPYC, Intel Xeon).", "r²SCAN+rVV10 single point of a slab in our DFT code, 3 runs (40 to 136 atoms): 19 to 171 s each on 16 vCPUs (AMD EPYC, Intel Xeon).", "r²SCAN+rVV10 single point of a slab, from further starts of its spins, in our DFT code, 4 runs (96 to 136 atoms): 32 to 261 s each on 16 vCPUs (AMD EPYC, Intel Xeon).", "r²SCAN+rVV10 relaxation of a slab, from further starts of its spins, in our DFT code, 2 runs (96 to 136 atoms): 294 to 1,149 s each on 16 vCPUs (AMD EPYC).", "HSE06 band edges of Sc₂S₃, at listed points and over the zone, in our DFT code (20 atoms): 44 s on 16 vCPUs (AMD EPYC).", "HSE06 band edges of C, at listed points and over the zone, in our DFT code (2 atoms): 6 s on 16 vCPUs (AMD EPYC)."]}